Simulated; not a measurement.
{"formula": "Ba3HfIr2O9", "space_group": "P6_3/mmc", "property": "plasma frequency and Fermi velocity", "method": {"name": "r²SCAN", "program": "The DFT code and BoltzTraP2 26.3.1", "known_error": "In our tests on 28 metals, its plasma frequencies missed the measured ones by 13% in the median and were mostly too high, most of all in the magnets Fe and FeSn, at 1.7 and 2.6 times the measured."}, "notes": ["BoltzTraP2 interpolated the bands from 120 irreducible k-points. The sums over the Fermi surface are at 300 K, without spin–orbit coupling. The plasma frequency is Drude's, unscreened. All electrons are taken to have one mean free path λ, which isn't calculated. Correlations that make electrons heavier are left out.", "The remaining notes are on the crystal's structure and ground state.", "The ground state's band edges weren't searched for again with spin–orbit coupling, so its gap with that may be too wide. The ground state's two gaps alone don't show whether spin–orbit coupling has inverted the bands."], "caution": "Some of these results are doubtful; see the notes after them.", "values": {"plasma_frequency_eV": 0.26, "rms_fermi_velocity_1e5_m_per_s": 1.03, "resistivity_times_mean_free_path_1e-16_ohm_m2": 838, "lowest_plasma_frequency_eV": 0.24, "highest_plasma_frequency_eV": 0.28, "resistivity_times_mean_free_path_along_best_axis_1e-16_ohm_m2": 791, "resistivity_times_mean_free_path_along_worst_axis_1e-16_ohm_m2": 864}, "structure": {"cell": {"a": 5.799, "c": 14.275}, "sites": [["Ba", "2b", 0, 0, 0.25], ["Ba", "4f", "1/3", "2/3", 0.0935], ["Hf", "2a", 0, 0, 0], ["Ir", "4f", "1/3", "2/3", 0.6638], ["O", "6h", 0.506, 0.012, 0.25], ["O", "12k", 0.1695, 0.339, 0.5825]], "relaxed_in": "r²SCAN", "starting_structure": "a guess, made by putting other elements into another crystal's structure, and relaxing or resizing it with learned potentials"}, "ground_state": {"method": "r²SCAN", "program": "dft", "energy_above_hull_meV_per_atom": 0, "magnetic_order": "none"}, "notes_on_the_results": {"notes": ["The plasma frequency is 0.24 eV in the ab plane and 0.28 along c, with a root mean square of 0.26. On their own k-mesh, these sums have 0.032 states per eV and atom at the Fermi level.", "The resistivity times λ is 864 × 10⁻¹⁶ Ω m² in the ab plane and 791 along c, with a harmonic mean of 838.", "In this method it has few carriers, whose number rests on a slight overlap of the bands, so these figures are only rough.", "The remaining notes are on the crystal's structure and ground state.", "The ground state's bands, in r²SCAN, touch or overlap only slightly, and that functional can close a real gap."]}, "run_times": {"this_property": ["r²SCAN single point with band energies, 5 runs (30 atoms, 147 k-points): from 16 s (bands at 30 k-points) to 74 s (bands at 320 k-points) on 16 vCPUs (AMD EPYC), summing to 3.5 min.", "BoltzTraP2, band interpolation and Boltzmann transport, 3 runs (30 atoms, 6 bands): from 3 s (30 irreducible k-points) to 3 s (120 irreducible k-points) on 4 vCPUs (AMD EPYC), summing to 9 s.", "Together these used 57 vCPU-minutes."]}}